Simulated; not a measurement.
{"material": "amorphous Si₉₅Ti₅ oxide", "family": "silicate, aluminate and oxynitride glasses", "design": {"Al": 0, "Mg": 0, "Sr": 0, "La": 0, "Y": 0, "Sc": 0, "Ta": 0, "Ti": 5, "nitrogen": 0}, "nominal_atomic_percent": {"Si": 31.67, "Ti": 1.67, "O": 66.67}, "method": "One small cell of this glass, which a learned potential quenched from the melt. r²SCAN in the DFT code relaxed the atoms without spin, in a cell whose volume the potential had set, and HSE06 was run on the result. A gap lies between a cell's highest filled and lowest empty levels at Γ, so tail and defect states count. The formation energy is from the elements' crystals and O₂ and N₂ molecules, with no correction. The quench is many orders of magnitude faster than any real melt's, and the glass has no hydrogen or pores, so a deposited film may be denser or lighter. This composition may crystallise or unmix when it is really melted.", "check_against_measurements": "None of these values has been checked against measurements.", "atoms_in_the_cell": {"O": 54, "Si": 26, "Ti": 1}, "shows_crystalline_order": false, "formation_energy_ev_per_atom": -2.931, "r2scan_gap_ev": 4.563, "hse06_gap_ev": 5.93, "relaxation": {"converged": true, "steps": 7, "energy_change_ev": -0.051, "largest_force_left_ev_per_angstrom": 0.031}, "structure_from_the_learned_potential": {"cubic_cell_side_angstrom": 10.771, "positions_angstrom": {"O": [[8.273, 6.574, 7.924], [5.566, 6.792, 8.531], [7.614, 0.96, 4.089], [4.358, 4.639, 9.362], [1.396, 3.741, 1.607], [8.007, 9.62, 7.73], [5.966, 2.982, 10.574], [1.731, 9.946, 6.639], [6.289, 0.72, 6.409], [0.945, 2.221, 10.141], [8.289, 9.731, 10.381], [6.511, 1.062, 1.488], [4.114, 9.544, 0.321], [6.772, 4.465, 8.418], [9.743, 2.776, 1.308], [6.118, 2.854, 4.878], [5.663, 5.086, 3.715], [6.272, 9.796, 3.024], [1.807, 10.649, 1.069], [2.83, 6.489, 8.283], [1.606, 7.564, 5.047], [10.074, 0.311, 7.202], [6.081, 0.001, 9.003], [0.165, 6.045, 7.883], [5.108, 2.972, 2.328], [1.783, 4.076, 8.433], [10.466, 8.959, 1.192], [5.08, 7.73, 1.925], [10.247, 4.434, 3.265], [10.22, 8.48, 8.142], [5.154, 2.363, 8.169], [2.338, 8.18, 1.653], [10.649, 4.55, 10.404], [9.687, 6.932, 10.124], [4.059, 6.623, 4.977], [3.847, 6.938, 10.598], [8.742, 5.245, 1.255], [7.818, 8.144, 1.695], [8.353, 1.213, 8.876], [6.367, 5.938, 6.184], [8.374, 2.21, 6.317], [9.892, 9.062, 5.634], [2.048, 5.255, 6.139], [6.522, 7.448, 4.051], [8.668, 10.562, 2.081], [0.388, 6.198, 1.578], [2.483, 10.563, 9.342], [2.054, 5.432, 3.556], [10.3, 2.799, 7.975], [4.02, 0.127, 7.317], [3.976, 1.348, 0.423], [7.675, 3.522, 2.91], [1.025, 9.719, 3.413], [1.849, 1.61, 7.673]], "Si": [[6.455, 8.235, 2.634], [1.042, 2.67, 8.553], [4.162, 6.242, 9.192], [5.581, 3.599, 9.131], [1.677, 5.49, 7.696], [7.685, 10.496, 9.085], [7.105, 1.692, 5.43], [8.861, 9.292, 1.092], [9.525, 9.543, 7.144], [5.393, 0.812, 7.747], [5.341, 2.063, 0.988], [2.489, 6.214, 4.919], [2.478, 0.126, 7.744], [10.036, 5.819, 0.443], [0.326, 3.221, 0.478], [5.644, 6.292, 4.773], [9.244, 1.664, 7.581], [9.048, 3.96, 2.23], [7.254, 0.26, 2.684], [6.769, 5.968, 7.758], [6.131, 3.595, 3.428], [3.086, 0.01, 0.072], [3.826, 8.083, 0.959], [1.17, 9.348, 1.826], [0.883, 4.975, 2.568], [9.754, 6.964, 8.492]], "Ti": [[0.906, 9.195, 5.162]]}}, "structure_relaxed_by_dft": {"cubic_cell_side_angstrom": 10.771, "positions_angstrom": {"O": [[8.269, 6.581, 7.938], [5.561, 6.781, 8.532], [7.599, 0.955, 4.094], [4.366, 4.64, 9.405], [1.402, 3.714, 1.607], [8.015, 9.616, 7.703], [5.985, 2.992, 10.598], [1.747, 9.944, 6.649], [6.305, 0.75, 6.427], [0.949, 2.21, 10.13], [8.279, 9.74, 10.368], [6.484, 1.065, 1.499], [4.114, 9.563, 0.356], [6.764, 4.459, 8.412], [9.753, 2.748, 1.301], [6.132, 2.877, 4.885], [5.727, 5.103, 3.693], [6.261, 9.802, 3.018], [1.805, 10.664, 1.071], [2.835, 6.463, 8.291], [1.646, 7.575, 5.026], [10.066, 0.309, 7.196], [6.067, 10.747, 8.984], [0.165, 6.056, 7.884], [5.099, 2.989, 2.341], [1.782, 4.067, 8.415], [10.453, 8.994, 1.184], [5.063, 7.73, 1.943], [10.252, 4.403, 3.259], [10.215, 8.486, 8.173], [5.154, 2.367, 8.202], [2.329, 8.2, 1.663], [10.652, 4.517, 10.396], [9.68, 6.905, 10.132], [4.069, 6.572, 4.969], [3.841, 6.964, 10.599], [8.743, 5.211, 1.251], [7.804, 8.166, 1.697], [8.314, 1.211, 8.832], [6.373, 5.943, 6.187], [8.395, 2.218, 6.287], [9.939, 9.037, 5.65], [2.023, 5.267, 6.13], [6.515, 7.473, 4.062], [8.657, 10.584, 2.074], [0.388, 6.159, 1.57], [2.521, 10.578, 9.342], [2.05, 5.424, 3.55], [10.281, 2.801, 7.979], [4.019, 0.162, 7.285], [3.975, 1.368, 0.426], [7.683, 3.483, 2.894], [0.995, 9.724, 3.416], [1.826, 1.605, 7.663]], "Si": [[6.437, 8.248, 2.638], [1.021, 2.67, 8.548], [4.163, 6.239, 9.205], [5.585, 3.603, 9.154], [1.674, 5.494, 7.693], [7.671, 10.485, 9.055], [7.113, 1.709, 5.429], [8.843, 9.317, 1.09], [9.543, 9.539, 7.143], [5.392, 0.828, 7.752], [5.334, 2.081, 1.002], [2.492, 6.202, 4.905], [2.481, 0.135, 7.743], [10.037, 5.781, 0.439], [0.333, 3.196, 0.479], [5.663, 6.292, 4.772], [9.234, 1.662, 7.561], [9.057, 3.928, 2.223], [7.239, 0.269, 2.685], [6.767, 5.965, 7.764], [6.146, 3.597, 3.427], [3.095, 0.025, 0.081], [3.818, 8.099, 0.97], [1.164, 9.367, 1.831], [0.882, 4.944, 2.566], [9.754, 6.969, 8.504]], "Ti": [[0.935, 9.191, 5.165]]}}, "run_times": ["a learned potential's quench at 7 K/ps in LAMMPS, 4 melts to a run, 4 runs (399 atoms): 3,412 to 3,499 s each on 4 vCPUs (AMD EPYC).", "a learned potential's quench of 6 small cells in LAMMPS (81 atoms): 179 s on 4 vCPUs (AMD EPYC).", "r²SCAN relaxation (81 atoms): 34 s on 16 vCPUs (AMD EPYC).", "r²SCAN single point, 6 runs (81 atoms): 9 to 15 s each on 16 vCPUs (AMD EPYC).", "HSE06 single point, 6 runs (81 atoms): 16 to 50 s each on 16 vCPUs (AMD EPYC).", "r²SCAN relaxation, 5 runs (81 atoms): 27 to 73 s each on 16 vCPUs (AMD EPYC, Intel Xeon)."]}